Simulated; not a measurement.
{"reaction": "Ni(tmeda)Cl2 + HN(CH3)2 → Ni(N(CH3)2)(tmeda)Cl + HCl", "what": "Protolysis in the gas: the N(CH3)2 of HN(CH3)2 takes the place of Cl on Ni, and that leaves with its H.", "abbreviations": {"tmeda": "tetramethylethylenediamine, C6H16N2"}, "about": "One reaction of two uncharged molecules in the gas. The first is a precursor for atomic layer or chemical vapour deposition, a fragment of one or the product of its earlier exchanges, and the other a co-reactant, etchant, by-product or radical that it may meet. Such reactions run where doses overlap, and are only analogues of those on a surface. The reaction was listed by rule, so the same pair may react faster in another way, and its molecules may never have been made. Each is taken as a monomer, though some, such as BH3 and many of Al's, dimerise. Formulas show which atoms are joined, and no multiple bonds.", "method": {"program": "PySCF 2.15.1, in Gaussian basis sets with density fitting. Elements beyond Kr have scalar-relativistic core potentials, and lighter ones no relativity.", "search": "The learned potential OrbMol-v2 searched each molecule's shapes, conformers and spins. It sought the path from random guesses with the bonds half made, and by drawing the free molecules together, and followed each saddle down on both sides. Isomers of one complex are taken to interconvert freely.", "structures": "The lowest few forms of each molecule and the lowest path's saddles were relaxed in ωB97X-D3(BJ), in def2-TZVP with def2-SVP on C and H. So were that path's intermediates, and the reactants' complex and the deepest one where the potential binds them by over 34 kJ/mol, in one whole spin. That functional also gave the harmonic vibrations (by finite differences), the dipoles, the Mayer bond orders and the Hirshfeld charges, whose free atoms are spherical, spin-restricted Hartree–Fock ones. A structure that is marked as repeated is ωB97X-V's instead, as are its vibrations.", "energies": "Single points on those structures in def2-TZVPD, with no counterpoise correction. ωB97M-V is the main method, and each molecule has the spin that is lowest in it. Open shells are unrestricted, and so is a singlet saddle, pair's complex or molecule with a partly filled d shell, where ωB97X-D3(BJ) finds that lower. Those states were tested for stability only in that functional, from which the others start. The d⁰ molecules of Cr, Ru and Os were tested too, unless a doubt says otherwise, but are taken as open shells only where all four functionals prefer that by 8 kJ/mol or more, since exact exchange favours it. Other singlet molecules are restricted and untested. r²SCAN has no exact exchange, and usually puts barriers too low. Spin–orbit coupling is left out, but for the levels of free O, OH and halogen atoms, which are from separate first-order PBE0 runs in our DFT code.", "thermal_terms": "Ideal gases at 1 bar, of rigid rotors with unscaled harmonic vibrations, each in one conformer. The entropy of modes under about 100 cm⁻¹ is damped by Grimme's formula. All the methods share these terms.", "rates": "Transition-state theory from the free reactants over each saddle, with Eckart's tunnelling. That is in series with their meeting, as hard spheres 5 Å across, and with the products' parting, by detailed balance with such a meeting (or for a single product, with its falling apart at kT/h). They're forward rates, in the limit of high pressure, with any complex in a steady state. An error of 10 kJ/mol changes one eightfold at 300 °C. The shared entropies' error can be tenfold too, and isn't in the spread."}, "known_errors": ["Against measurements on small molecules, ωB97M-V missed three of our five marks. Its reaction enthalpies are off by 7 kJ/mol on average (8%) in 27 cases with no transition metal, which passed, and by 20 (24%) in 14 with one, which missed. Its 16 rates of abstraction are off threefold on average, which passed. Its 12 other rates are off twentyfold, and their changes between like cases by 106%, which missed. The worst are its only two of transition metals: Ti(NMe2)4 with NH3 is ten million times too slow, for no known reason, and Fe(CO)4 with H2, which changes spin, 20,000 times too fast. Its 20 activation energies are off by 7 kJ/mol (42%), which missed. In that order CCSD(T), which lacks that Ti case, is off by 6%, 16%, elevenfold, eightfold and 21%. Four more cases have no calculated rate. Nearly all the rates are of silanes and germanes, and none is of Mo, W, Ru, Rh or Ir, nor of an exchange between centres, a silylation, an addition to an oxo or a transfer of O.", "In 47 random cases with a rate, most of them small, a separate search from other random starts gave one over ten times higher in 1 (2%), by 300,000 times, and over ten times lower in 2.", "DFT refines only the potential's lowest saddle for a stage, unless that fails. "], "molecules": {"Ni(tmeda)Cl2": {"spin": "triplet", "reacting_bonds": ["Ni–Cl 2.21 Å, order 0.83"], "charges_e": ["Ni +0.28"], "dipole_D": 8.09, "symmetry_number": 2}, "HN(CH3)2": {"spin": "singlet", "reacting_bonds": ["H–N 1.01 Å, order 0.98"], "dipole_D": 1.07, "symmetry_number": 1}, "Ni(N(CH3)2)(tmeda)Cl": {"spin": "triplet", "other_spins_over_it_kJ_mol": {"singlet": {"ωB97M-V": 20.3, "PW6B95-D3(BJ)": 15.0, "PBE0-D3(BJ)": 23.9, "r²SCAN-D4": -0.2}}, "reacting_bonds": ["Ni–N 1.86 Å, order 0.90"], "charges_e": ["Ni +0.25"], "dipole_D": 7.44, "symmetry_number": 1}, "HCl": {"spin": "singlet", "reacting_bonds": ["H–Cl 1.28 Å, order 0.99"], "dipole_D": 1.26, "symmetry_number": 1}}, "reaction_enthalpy_at_298_K_kJ_mol": {"ωB97M-V": 149.3, "PW6B95-D3(BJ)": 149.0, "PBE0-D3(BJ)": 148.3, "r²SCAN-D4": 138.5, "range": "10.8 kJ/mol, 7% of their mean size", "signs": "agree"}, "of_which_zero_point_kJ_mol": -16.7, "reaction_entropy_at_298_K_J_mol_K": -22.6, "ωB97M-V_reaction_free_energy_at_1_bar_kJ_mol": {"100 °C": 158.1, "200 °C": 160.6, "300 °C": 163.0, "400 °C": 165.4}, "paths": [{"whole_spin": "triplet", "tries": 72, "path": "The lowest found. A lower one may exist.", "stages": [{"no_barrier": "On the potential the free products can fall together into the reactants' complex with no barrier. ωB97X-D3(BJ) single points at 20 places on that approach, from +7 to -249 kJ/mol over those molecules in their lowest spins, show none over 4 kJ/mol, though one between two of them wouldn't show, and that functional and basis tend to bind more than ωB97M-V does."}]}], "rates": {"no_saddle": "The methods enter only by the reaction's free energy, so their agreement says nothing of the rate's error.", "°C": [100, 200, 300, 400], "log10_rate_constant_cm3_per_molecule_and_s": {"ωB97M-V": [-31.5, -27.1, -24.2, -22.1], "PW6B95-D3(BJ)": [-31.5, -27.1, -24.1, -22.1], "PBE0-D3(BJ)": [-31.4, -27.0, -24.1, -22.0], "r²SCAN-D4": [-30.0, -25.9, -23.2, -21.3], "range": [1.5, 1.2, 1.0, 0.8]}, "ωB97M-V_log10_chance_per_collision": [-22.1, -17.7, -14.8, -12.8], "ωB97M-V_limited_at_300_°C_by": "the products' parting, so this is only a ceiling, and the need to line up can make the real rate far lower"}, "run_times": ["search over shapes, conformers and spins, with the learned potential OrbMol-v2, 2 runs (27 to 35 atoms): 150 to 282 s each on 16 vCPUs (AMD EPYC, Intel Xeon).", "ωB97X-D3(BJ) relaxations and vibrations, and single points in four functionals, in PySCF, 2 runs (27 to 35 atoms): 5,583 to 14,677 s each on 16 vCPUs (Intel Xeon).", "search over shapes, conformers and spins, with the learned potential OrbMol-v2, 2 runs (2 to 10 atoms): 10 to 25 s each on 4 vCPUs (AMD EPYC).", "ωB97X-D3(BJ) relaxations and vibrations, and single points in four functionals, in PySCF, 2 runs (2 to 10 atoms): 8 to 95 s each on 4 vCPUs (AMD EPYC).", "search for a reaction's path, with the learned potential OrbMol-v2 (37 atoms): 1,235 s on 16 vCPUs (Intel Xeon).", "ωB97X-D3(BJ) single points along a path, in PySCF (37 atoms): 5,360 s on 32 vCPUs (AMD EPYC).", "ωB97X-D3(BJ) relaxation of a complex, its vibrations, and single points in four functionals, in PySCF (37 atoms): 14,819 s on 32 vCPUs (Intel Xeon).", "ωB97X-V relaxation of a complex, its vibrations, and single points in four functionals, in PySCF (37 atoms): 20,693 s on 32 vCPUs (AMD EPYC)."]}